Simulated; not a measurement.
{"property": "nucleation of a metal on a surface: a small cluster, flat against heaped", "metal": "Sn", "atoms": 3, "substrate": "Ir(111)", "series": ["Sn clusters on Ir(111), by the number of atoms", "Clusters of 3 atoms on Ir(111), by the metal", "Clusters of 3 Sn atoms, by the substrate"], "slab": "The slab was cut from the bulk crystal, and its lowest 32 atoms are held. Its cell has 64 atoms.", "method": "Plane-wave PAW DFT, with a dipole correction, a 3×3 k-mesh and 0.15 eV of Gaussian smearing, from which the energies are extrapolated to none. r²SCAN+rVV10 (cutoff 570 eV) chose the structures. RPBE (420 eV) and PBEsol (420 eV) relaxed those again wherever they give a value, with no wider search. Each of these has its own lattice constant. In the DFT code each final energy had a search for lower electronic states with collinear spins, which doesn't try every magnetic order. There is no spin–orbit, zero-point or thermal term, and no vibrations were calculated. The free atom is in each method's lowest state, which needn't be the real atom's.", "search": "The learned potentials PET-MAD-S v1.6.0 and PET-OMat-S v1.0.0 (with D3) relaxed 200 random, grown and altered starts, and any that split or came within 4.3 Å of its periodic image was dropped. r²SCAN+rVV10 at 450 eV on a 2×2 k-mesh shifted off Γ began to relax 9 of their low structures, and went on with 5, of which 3 had the full settings. A potential also chose some of the relaxations' steps, but every structure here ends on DFT's own forces (at most 0.06 eV/Å, or 0.08 in the other relaxed methods).", "definitions": "A cluster is heaped if an atom sits on top of others, or stands over 1.2 Å above one and clearly further from the slab, so an upright one counts. Any other is called flat, and can be tilted, puckered or even three-dimensional. Either may be a saddle. One under which a bond of the slab has parted counts apart, as reacted. Reactions, alloying and defects weren't searched for. But for their difference, the energies are of the lower of flat and heaped, and a positive binding is a gain.", "known_errors": "This method missed our own marks against measurements. In r²SCAN+rVV10, dimers' binding on metals had a median error of 47% (0.09 eV; always guessing the measured median gives 34%), too strong in 6 of 14, with the right sign in 10 of 11 changes over 0.1 eV. Lone atoms' binding, nearly all on metals, had a median error of 26% (0.53 eV; always guessing the measured median gives 15%), too strong in 21 of 26, with the right sign in 48 of 62 changes over 0.1 eV. Whether the flat cluster of six is the lower gave the observed wetting in 50 of 59 pairs, and wrongly said 'wets' in 9 and 'does not wet' in 0, while guessing that metals alone are wetted gets 50. No nitride, silica or passivated face was among these. A search of twice the effort from another seed, on 25 random pairs of this sort, ended over 0.1 eV lower for 8 of 129 structures and as much higher for 1 (by at most 1.2 eV, or 11% of that one's binding against free atoms). It found 6 forms that the first hadn't, and missed 3. With a denser mesh (and a metal one layer thicker) or a wider sheet, the binding per atom of 12 clusters of four against free atoms moved by at most 0.09 eV (2%). Heaped less flat moved by at most 0.11 eV (10% of its mean size), but for one case whose new search missed the lowest heap, by 2.0 eV.", "doubts": ["Some of these results are doubtful; see the notes after them."], "energies_eV": {"heaped less flat, for the whole cluster (positive if flat is lower)": {"r²SCAN+rVV10": 2.55, "RPBE": 2.17, "PBEsol": 2.44}, "binding per atom, against lone adatoms": {"r²SCAN+rVV10": 0.05, "RPBE": 0.02, "PBEsol": 0.06}, "binding of the last atom, against a lone adatom": {"r²SCAN+rVV10": 0.07, "RPBE": 0.01, "PBEsol": 0.07}, "binding per atom, against free atoms": {"r²SCAN+rVV10": 5.01, "RPBE": 4.1, "PBEsol": 5.02}}, "agreement_on_the_sign": {"heaped less flat, for the whole cluster (positive if flat is lower)": "all 3 methods agree", "binding per atom, against lone adatoms": "too close to tell, as a value is within 0.04 eV of zero"}, "structures_in_r²SCAN+rVV10": {"surface_cell_ang": [[10.84, 0.0], [5.42, 9.39]], "flat": {"shape": "planar", "raised_atoms": 0, "distances_between_neighbours_ang": [3.36, 3.36], "each_atom's_nearest_in_the_slab_ang": ["Ir 2.66, Ir 2.76, Ir 2.76", "Ir 2.68, Ir 2.69, Ir 2.76", "Ir 2.68, Ir 2.69, Ir 2.76"], "heights_over_the_clean_slab's_highest_atom_but_H_ang": [2.27, 2.25, 2.25], "largest_move_of_a_slab_atom_but_H_ang": 0.07, "bader_charge_e": 1.77, "atoms'_Hirshfeld_moments_muB": [0.0, 0.0, 0.0], "moment_of_the_cell_muB": 0.0, "work_function_eV": 4.88, "binding_within_the_cluster_lifted_off_and_frozen_eV": 3.27, "binding_of_that_frozen_cluster_to_the_slab_eV": 11.75, "distance_to_its_periodic_image_ang": 5.2, "atoms_from_its_middle_ang": ["Sn -1.03 0.59 0.02", "Sn -0.90 -2.76 -0.01", "Sn 1.94 2.16 -0.01"], "nearest_slab_atoms_ang": ["Ir -2.29 1.32 -2.21", "Ir 1.81 3.68 -2.21", "Ir -2.28 -3.40 -2.21", "Ir 3.20 1.27 -2.21", "Ir 0.50 -3.41 -2.21", "Ir -0.89 -1.06 -2.19", "Ir 0.47 1.30 -2.19"]}, "heaped": {"shape": "planar", "raised_atoms": 1, "distances_between_neighbours_ang": [2.88, 2.88, 3.37], "each_atom's_nearest_in_the_slab_ang": ["Ir 4.48", "Ir 2.64, Ir 2.65, Ir 2.72", "Ir 2.64, Ir 2.64, Ir 2.74"], "heights_over_the_clean_slab's_highest_atom_but_H_ang": [4.51, 2.19, 2.18], "largest_move_of_a_slab_atom_but_H_ang": 0.08, "bader_charge_e": 1.2, "atoms'_Hirshfeld_moments_muB": [0.6, 0.0, 0.0], "moment_of_the_cell_muB": 0.7, "work_function_eV": 4.53, "binding_within_the_cluster_lifted_off_and_frozen_eV": 5.32, "binding_of_that_frozen_cluster_to_the_slab_eV": 7.15, "distance_to_its_periodic_image_ang": 8.1, "atoms_from_its_middle_ang": ["Sn -0.04 0.07 1.55", "Sn 1.48 0.81 -0.77", "Sn -1.44 -0.88 -0.78"], "nearest_slab_atoms_ang": ["Ir -1.32 -2.43 -2.91", "Ir -2.73 0.00 -2.91", "Ir 2.78 -0.06 -2.91", "Ir 1.38 2.37 -2.91", "Ir 0.03 -0.02 -2.93"]}}, "lone_adatom": {"binding_against_the_free_atom_eV": {"r²SCAN+rVV10": 4.96, "RPBE": 4.08, "PBEsol": 4.97}, "in_r²SCAN+rVV10": {"each_atom's_nearest_in_the_slab_ang": ["Ir 2.69, Ir 2.69, Ir 2.70"], "heights_over_the_clean_slab's_highest_atom_but_H_ang": [2.22], "largest_move_of_a_slab_atom_but_H_ang": 0.06, "bader_charge_e": 0.68, "atoms'_Hirshfeld_moments_muB": [0.0], "moment_of_the_cell_muB": 0.0, "work_function_eV": 5.2}}, "free_atom's_unpaired_electrons": {"r²SCAN+rVV10": 2.0, "RPBE": 2.0, "PBEsol": 2.0}, "clean_slab_in_r²SCAN+rVV10": {"work_function_eV": 5.57}, "other_runs": "Those of the lone adatom, the clean slab and the other references are in this pair's record of two atoms, and each smaller cluster's in its own.", "notes_on_the_results": {"doubts": ["The program questioned the state or energy of the free atom in PBEsol (fractionally_occupied_shell)."]}, "run_times": ["search for a cluster's structures on the learned potential PET-MAD-S v1.6.0 (67 atoms): 260 s on 8 vCPUs (Intel Xeon).", "search for a cluster's structures on the learned potential PET-OMat-S v1.0.0 (67 atoms): 189 s on 8 vCPUs (AMD EPYC).", "r²SCAN+rVV10 points of a first look at a cluster (first steps chosen on PET-MAD-S v1.6.0, corrected to them), in the DFT code, 5 runs (67 atoms): 17 to 44 s each on one H100.", "r²SCAN+rVV10 points of a first look at a cluster (first steps chosen on PET-OMat-S v1.0.0, corrected to them), in the DFT code, 4 runs (67 atoms): 16 to 32 s each on one H100.", "r²SCAN+rVV10 points that relax a cluster, with the search for lower states (first steps chosen on PET-OMat-S v1.0.0, corrected to them), in the DFT code, 2 runs (67 atoms): 45 to 48 s each on one H100.", "r²SCAN+rVV10 points that relax a cluster, with the search for lower states (first steps chosen on PET-MAD-S v1.6.0, corrected to them), in the DFT code (67 atoms): 83 s on one H100.", "RPBE points that relax a cluster, with the search for lower states (first steps chosen on PET-OMat-S v1.0.0, corrected to them), in the DFT code (67 atoms): 24 s on one H100.", "PBEsol points that relax a cluster, with the search for lower states (first steps chosen on PET-OMat-S v1.0.0, corrected to them), in the DFT code (67 atoms): 27 s on one H100.", "r²SCAN+rVV10 single points of a cluster lifted off its slab, with the search for lower states, in the DFT code, 2 runs (3 atoms): 10 to 11 s each on one H100.", "RPBE points that relax a cluster, with the search for lower states (first steps chosen on PET-MAD-S v1.6.0, corrected to them), in the DFT code (67 atoms): 34 s on one H100.", "PBEsol points that relax a cluster, with the search for lower states (first steps chosen on PET-MAD-S v1.6.0, corrected to them), in the DFT code (67 atoms): 29 s on one H100."]}